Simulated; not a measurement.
{"material": "Pm-3m YPt₃(100) on P6₃mc BeO(11-20)", "family": "metals on semiconductors and insulators", "design": {"substrate": "BeO", "film": "YPt3", "fit": 1}, "method": "One abrupt interface between two stoichiometric slabs in vacuum, at 0 K, with the film strained to the substrate. Indices are on the axes of each space group's standard setting. Each crystal was relaxed beforehand in r²SCAN+rVV10 in VASP. The learned potential PET-MAD ranked its faces and endings, and with D3 chose the arrangement, and but for magnetic metals and some other magnets set the film's thinning and inner displacements and each slab's far face, which DFT holds as they are. r²SCAN+rVV10 in our DFT code (PAW, 480 eV, dipole correction) relaxed up to 6 Å on each side of the interface, and the same atoms of each slab alone, for up to three pairs of endings. The values are those of the pair with the highest work of separation less the cost of its two cuts, which is the potential's less what the bare slabs gain in DFT. Band edges are those of the unstrained bulk crystals in HSE06, plus any spin–orbit shift from r²SCAN in VASP, lined up by the atoms' potentials in each slab's middle, and followed to the interface along any field there.", "check_against_measurements": {"summary": "The barriers were compared with published measurements on 249 pairs, whatever face was measured and with a pair's two barriers related by its measured gap, and were 0.45 eV off for electrons and 0.53 for holes (root mean square), with the largest misses on wide gaps. Their differences between two substrates under one metal beat predicting none, though for electrons only narrowly without the gaps of over 5 eV, but those between two metals on one substrate didn't: they were 0.44 eV off against 0.38, though 70% of those measured at 0.2 eV or more had the right sign. The works were compared with those of 62 pairs, mostly from liquid drops on ceramics or glass and then raised by 28% (the median by which the solid metals' calculated surface energies exceed their liquids' measured surface tensions), and were 0.76 J/m² too high on average, most of all on nitrides, SiC and diamond, and their differences were worse than predicting none (1.04 against 0.54 J/m²). The dipole is unchecked. Where two metals' barriers were calculated to differ by 0.65 eV or more, the measured difference was typically a third of that, so a ranking of metals is the calculation's, and may not hold in real contacts. The 25 electron barriers that were calculated at 0.6 eV or less, with 1.5 eV or more for holes, were 0.5 eV too low on average. About a fifth of the library was added after this comparison: most of its magnets, ordered alloys and semimetals, every crystal of over 24 atoms, and those with Pr, Nd or a noble gas. Eleven electron barriers with those metals, seven of them Cr's, were then 0.77 eV off, or 0.43 without Cr on BN, which was 2.2 eV too low. Three more were stopped unfinished.", "properties": {"electron barrier": {"bar": "missed, with an error in a change of substrate of 0.63 eV, against a bar of 0.40 and 1.31 for predicting no change", "least_change_taken_as_resolved": "0.65 eV"}, "hole barrier": {"bar": "missed, with an error in a change of substrate of 0.80 eV, against a bar of 0.40 and 1.71 for predicting no change", "least_change_taken_as_resolved": "0.8 eV"}}, "failed": {"a barrier's change between two metals on one substrate": "an error of 0.44 eV, against a bar of 0.40 and 0.38 for predicting no change", "work of separation": "an error in a change of 1.04 J/m², against a bar of 0.45 and 0.54 for predicting no change"}}, "known_limit": "Against measurements of liquid metals on crystals with a gap, this method's works of separation did worse than predicting no change. They are those of ideal, clean faces, and can be many times the measured ones, above all on diamond, SiC and nitrides.", "warnings": ["Nothing tests how far the two crystals would react in time, or whether this interface could be grown. Other faces, endings or oxygen contents can give very different values."], "substrate": {"formula": "BeO", "space_group": "P6_3mc", "lattice_lengths_A": [2.689, 2.689, 4.366], "face": "(11-20)", "cells_in_the_ending": 1, "outer_planes_before_relaxing": "Be₂O₂, Be₂O₂ at 1.3 Å, Be₂O₂ at 2.7 Å", "on_the_relaxed_bare_face": "each element's outermost atom lies at a depth of 0.0 Å for O and 0.2 Å for Be", "hse06_gap_eV": 9.59, "r2scan_rvv10_gap_without_spin_orbit_coupling_eV": 8.51, "spin_orbit_coupling_included": false, "bare_ionisation_energy_eV": 8.56, "bare_electron_affinity_eV": -1.03}, "film": {"formula": "YPt3", "space_group": "Pm-3m", "lattice_lengths_A": [4.088, 4.088, 4.088], "face": "(100)", "cells_in_the_ending": 1, "outer_planes_before_relaxing": "YPt, Pt₂ at 2.0 Å", "on_the_relaxed_bare_face": "each element's outermost atom lies at a depth of 0.0 Å for Y and 0.3 Å for Pt", "note": "The lattice lengths are the unstrained crystal's, and the bare levels the strained film's.", "bare_work_function_eV": 3.95}, "fit": "5 cells of YPt₃(100) on 4 of BeO(11-20), with [02-1] along [0001], in 81.3 Å² and 252 atoms; the film is strained by +1.9% and −4.5% in the plane and +1.5% along its normal", "values": {"electron_barrier_eV": 4.84, "hole_barrier_eV": 4.76, "work_of_separation_J_per_m2": 0.8, "shortest_distance_across_A": 2.21, "interface_dipole_eV": 0.15}, "standard_errors": {"work_of_separation_J_per_m2": 0.02, "electron_barrier_eV": 0.42, "hole_barrier_eV": 0.42, "interface_dipole_eV": 0.29, "shortest_distance_across_A": 0.05}, "definitions": {"electron_barrier_eV": "The substrate's conduction edge less the Fermi level.", "hole_barrier_eV": "The Fermi level less the substrate's valence edge.", "work_of_separation_J_per_m2": "The energy to part the interface into two relaxed slabs, with the film still strained.", "shortest_distance_across_A": "The shortest distance between an atom of the substrate and one of the film.", "interface_dipole_eV": "How far joining raises the film's levels against the substrate's, from where a common vacuum level puts them.", "standard_errors": "Rough allowances for tied endings, a field in a slab, charge in r²SCAN's bands or a semimetal's gap on the k-mesh. They aren't statistical, and leave out the method's own error."}, "search": ["the learned potential PET-MAD, with D3's dispersion, relaxed 32 placings of 2 pairs of endings, and has a work of separation of 1.09 J/m² for this one", "BeO ends, before relaxing and in one cell of its face, in Be₂O₂, Be₂O₂ at 1.3 Å, Be₂O₂ at 2.7 Å", "YPt₃ ends, before relaxing and in one cell of its face, in YPt, Pt₂ at 2.0 Å"], "other_endings": ["in the same DFT with YPt₃ ending in Pt₂, YPt at 2.0 Å, which ranks 0.02 J/m² behind: electron barrier 5.68 eV, hole barrier 3.92 eV, dipole +0.72 eV and work of separation 0.77 J/m², with a bare work function of 5.37 eV for YPt₃ and Pt–O nearest across (its joined cell's furthest atom, of Pt, moved 0.44 Å)", "another pair of endings ties with the first, in this ranking or in the potential's alone, so its values could have come first"], "bonding": "shortest distance across 2.21 Å (Pt–Be, the film's atom first); contacts within 1.17 times their covalent radii and 0.7 Å of both atoms' shortest: Pt–Be 2.5 per nm² at 2.21–2.42 Å, Y–O 7.4 per nm² at 2.42–2.89 Å, Y–Be 7.4 per nm² at 2.78–3.26 Å", "structure": {"cell_A": [[8.732, 0.0, 0.0], [0.0, 9.314, 0.0], [0.0, 0.0, 40.96]], "symbols": "Be Be O O Be Be O O Be Be O O Be Be O O Be Be O O Be Be O O Be Be O O Be Be O O Be Be O O Be Be O O Be Be O O Be Be O O Be Be O O Be Be O O Be Be O O Be Be O O Be Be O O Be Be O O Be Be O O Be Be O O Be Be O O Be Be O O Be Be O O Be Be O O Be Be O O Be Be O O Be Be O O Be Be O O Be Be O O Be Be O O Be Be O O Be Be O O Be Be O O Be Be O O Be Be O O Be Be O O Be Be O O Be Be O O Be Be O O Be Be O O Be Be O O Be Be O O Be Be O O Be Be O O Be Be O O Be Be O O Be Be O O Be Be O O Pt Pt Y Pt Pt Pt Y Pt Pt Pt Y Pt Pt Pt Y Pt Pt Pt Y Pt Pt Pt Y Pt Pt Pt Y Pt Pt Pt Y Pt Pt Pt Y Pt Pt Pt Y Pt Pt Pt Y Pt Pt Pt Y Pt Pt Pt Y Pt Pt Pt Y Pt Pt Pt Y Pt", "substrate_atoms": 192, "positions_from_the_learned_potential_A": [[4.26, 0.61, 6.93], [2.07, 4.05, 6.93], [2.76, 0.76, 6.75], [0.57, 3.9, 6.75], [4.37, 3.09, 8.01], [2.19, 1.57, 8.01], [2.72, 3.11, 8.05], [0.54, 1.55, 8.05], [4.36, 0.77, 9.42], [2.18, 3.89, 9.42], [2.72, 0.78, 9.4], [0.53, 3.88, 9.4], [4.37, 3.1, 10.74], [2.18, 1.55, 10.74], [2.72, 3.1, 10.74], [0.53, 1.55, 10.74], [4.37, 0.78, 12.09], [2.18, 3.88, 12.09], [2.72, 0.78, 12.09], [0.53, 3.88, 12.09], [4.37, 3.1, 13.43], [2.18, 1.55, 13.43], [2.72, 3.1, 13.43], [0.53, 1.55, 13.43], [4.37, 0.78, 14.77], [2.18, 3.88, 14.77], [2.72, 0.78, 14.77], [0.53, 3.88, 14.77], [4.37, 3.1, 16.12], [2.18, 1.55, 16.12], [2.72, 3.1, 16.12], [0.53, 1.55, 16.12], [4.37, 0.78, 17.42], [2.17, 3.88, 17.44], [2.72, 0.76, 17.44], [0.53, 3.88, 17.5], [4.34, 3.12, 18.76], [2.16, 1.55, 18.69], [2.7, 3.1, 18.81], [0.53, 1.55, 18.8], [4.35, 0.79, 20.08], [2.12, 3.88, 20.18], [2.72, 0.73, 20.05], [0.49, 3.84, 20.27], [4.17, 2.97, 21.26], [1.95, 1.66, 21.0], [2.65, 2.94, 21.43], [0.53, 1.47, 21.44], [4.26, 5.27, 6.93], [2.07, 8.71, 6.93], [2.76, 5.41, 6.75], [0.57, 8.56, 6.75], [4.37, 7.75, 8.01], [2.19, 6.23, 8.01], [2.72, 7.77, 8.05], [0.54, 6.21, 8.05], [4.36, 5.43, 9.42], [2.18, 8.54, 9.42], [2.72, 5.44, 9.4], [0.53, 8.53, 9.4], [4.37, 7.76, 10.74], [2.18, 6.21, 10.74], [2.72, 7.76, 10.74], [0.53, 6.21, 10.74], [4.37, 5.43, 12.09], [2.18, 8.54, 12.09], [2.72, 5.43, 12.09], [0.53, 8.54, 12.09], [4.37, 7.76, 13.43], [2.18, 6.21, 13.43], [2.72, 7.76, 13.43], [0.53, 6.21, 13.43], [4.37, 5.43, 14.77], [2.18, 8.54, 14.77], [2.72, 5.43, 14.77], [0.53, 8.54, 14.77], [4.37, 7.76, 16.12], [2.18, 6.21, 16.12], [2.72, 7.76, 16.12], [0.53, 6.21, 16.12], [4.37, 5.44, 17.44], [2.18, 8.53, 17.43], [2.72, 5.42, 17.47], [0.54, 8.53, 17.47], [4.38, 7.76, 18.7], [2.18, 6.19, 18.77], [2.74, 7.73, 18.79], [0.54, 6.18, 18.84], [4.39, 5.45, 20.19], [2.19, 8.52, 20.11], [2.74, 5.4, 20.18], [0.58, 8.51, 20.14], [4.29, 7.66, 21.02], [2.19, 6.31, 21.33], [2.83, 7.73, 21.42], [0.65, 6.2, 21.5], [8.63, 0.61, 6.93], [6.44, 4.05, 6.93], [7.12, 0.76, 6.75], [4.94, 3.9, 6.75], [0.0, 3.09, 8.01], [6.55, 1.57, 8.01], [7.09, 3.11, 8.05], [4.9, 1.55, 8.05], [8.73, 0.77, 9.42], [6.54, 3.89, 9.42], [7.08, 0.78, 9.4], [4.9, 3.88, 9.4], [8.73, 3.1, 10.74], [6.55, 1.55, 10.74], [7.08, 3.1, 10.74], [4.9, 1.55, 10.74], [8.73, 0.78, 12.09], [6.55, 3.88, 12.09], [7.08, 0.78, 12.09], [4.9, 3.88, 12.09], [8.73, 3.1, 13.43], [6.55, 1.55, 13.43], [7.08, 3.1, 13.43], [4.9, 1.55, 13.43], [8.73, 0.78, 14.77], [6.55, 3.88, 14.77], [7.08, 0.78, 14.77], [4.9, 3.88, 14.77], [8.73, 3.1, 16.12], [6.55, 1.55, 16.12], [7.08, 3.1, 16.12], [4.9, 1.55, 16.12], [8.73, 0.77, 17.43], [6.55, 3.89, 17.45], [7.09, 0.78, 17.47], [4.9, 3.89, 17.47], [8.71, 3.1, 18.83], [6.53, 1.59, 18.74], [7.07, 3.13, 18.84], [4.89, 1.59, 18.77], [8.7, 0.74, 20.13], [6.54, 3.94, 20.2], [7.07, 0.8, 20.13], [4.88, 3.91, 20.2], [8.59, 2.91, 21.62], [6.37, 1.7, 21.2], [6.99, 3.07, 21.52], [4.86, 1.6, 21.4], [8.63, 5.27, 6.93], [6.44, 8.71, 6.93], [7.12, 5.41, 6.75], [4.94, 8.56, 6.75], [0.0, 7.75, 8.01], [6.55, 6.23, 8.01], [7.09, 7.77, 8.05], [4.9, 6.21, 8.05], [8.73, 5.43, 9.42], [6.54, 8.54, 9.42], [7.08, 5.44, 9.4], [4.9, 8.53, 9.4], [8.73, 7.76, 10.74], [6.55, 6.21, 10.74], [7.08, 7.76, 10.74], [4.9, 6.21, 10.74], [8.73, 5.43, 12.09], [6.55, 8.54, 12.09], [7.08, 5.43, 12.09], [4.9, 8.54, 12.09], [8.73, 7.76, 13.43], [6.55, 6.21, 13.43], [7.08, 7.76, 13.43], [4.9, 6.21, 13.43], [8.73, 5.43, 14.77], [6.55, 8.54, 14.77], [7.08, 5.43, 14.77], [4.9, 8.54, 14.77], [8.73, 7.76, 16.12], [6.55, 6.21, 16.12], [7.08, 7.76, 16.12], [4.9, 6.21, 16.12], [8.73, 5.43, 17.46], [6.56, 8.54, 17.44], [7.09, 5.44, 17.5], [4.92, 8.55, 17.44], [0.01, 7.73, 18.77], [6.56, 6.22, 18.84], [7.11, 7.76, 18.82], [4.91, 6.21, 18.82], [8.72, 5.38, 20.21], [6.6, 8.56, 20.14], [7.09, 5.47, 20.28], [4.95, 8.6, 20.05], [0.03, 7.64, 21.33], [6.54, 6.39, 21.66], [7.23, 7.88, 21.51], [4.95, 6.38, 21.45], [3.29, 9.14, 34.19], [0.67, 0.75, 34.21], [2.42, 1.68, 32.22], [1.54, 8.2, 32.19], [3.29, 9.13, 30.14], [0.67, 0.75, 30.13], [2.43, 1.69, 28.05], [1.55, 8.22, 28.1], [3.28, 9.14, 25.97], [0.66, 0.76, 25.97], [2.4, 1.8, 23.77], [1.46, 8.25, 24.09], [5.04, 5.41, 34.19], [2.42, 6.34, 34.21], [4.16, 7.27, 32.22], [3.29, 4.48, 32.19], [5.04, 5.41, 30.14], [2.42, 6.34, 30.13], [4.16, 7.27, 28.06], [3.29, 4.48, 28.11], [5.02, 5.38, 26.03], [2.41, 6.36, 25.96], [4.14, 7.16, 23.71], [3.34, 4.5, 24.04], [8.53, 7.27, 34.19], [5.91, 8.2, 34.21], [7.66, 9.14, 32.22], [6.78, 6.34, 32.19], [8.53, 7.27, 30.14], [5.91, 8.2, 30.13], [7.65, 9.13, 28.06], [6.78, 6.34, 28.08], [8.52, 7.28, 26.01], [5.89, 8.19, 25.95], [7.58, 9.01, 23.68], [6.76, 6.25, 24.12], [1.55, 3.55, 34.19], [7.66, 4.48, 34.21], [0.67, 5.41, 32.22], [8.53, 2.62, 32.19], [1.54, 3.55, 30.14], [7.66, 4.48, 30.13], [0.68, 5.42, 28.08], [8.54, 2.61, 28.1], [1.59, 3.59, 26.03], [7.66, 4.47, 26.04], [0.63, 5.45, 23.74], [8.58, 2.68, 24.16], [6.79, 1.68, 34.19], [4.17, 2.61, 34.21], [5.91, 3.55, 32.22], [5.04, 0.75, 32.19], [6.78, 1.68, 30.14], [4.16, 2.61, 30.13], [5.91, 3.53, 28.07], [5.03, 0.75, 28.1], [6.78, 1.66, 25.97], [4.19, 2.61, 25.93], [6.05, 3.56, 23.69], [5.03, 0.69, 24.06]], "relaxed_positions_A": [[4.26, 0.61, 6.93], [2.07, 4.05, 6.93], [2.76, 0.76, 6.75], [0.57, 3.9, 6.75], [4.37, 3.09, 8.01], [2.19, 1.57, 8.01], [2.72, 3.11, 8.05], [0.54, 1.55, 8.05], [4.36, 0.77, 9.42], [2.18, 3.89, 9.42], [2.72, 0.78, 9.4], [0.53, 3.88, 9.4], [4.37, 3.1, 10.74], [2.18, 1.55, 10.74], [2.72, 3.1, 10.74], [0.53, 1.55, 10.74], [4.37, 0.78, 12.09], [2.18, 3.88, 12.09], [2.72, 0.78, 12.09], [0.53, 3.88, 12.09], [4.37, 3.1, 13.43], [2.18, 1.55, 13.43], [2.72, 3.1, 13.43], [0.53, 1.55, 13.43], [4.37, 0.78, 14.77], [2.18, 3.88, 14.77], [2.72, 0.78, 14.77], [0.53, 3.88, 14.77], [4.37, 3.1, 16.12], [2.18, 1.55, 16.12], [2.72, 3.1, 16.12], [0.53, 1.55, 16.12], [4.37, 0.79, 17.45], [2.17, 3.88, 17.46], [2.72, 0.77, 17.43], [0.53, 3.87, 17.46], [4.36, 3.13, 18.82], [2.17, 1.56, 18.71], [2.72, 3.11, 18.8], [0.52, 1.54, 18.8], [4.32, 0.8, 20.13], [2.11, 3.9, 20.18], [2.68, 0.75, 20.06], [0.54, 3.91, 20.11], [4.15, 3.03, 21.4], [1.91, 1.69, 21.02], [2.61, 2.96, 21.43], [0.51, 1.39, 21.47], [4.26, 5.27, 6.93], [2.07, 8.71, 6.93], [2.76, 5.41, 6.75], [0.57, 8.56, 6.75], [4.37, 7.75, 8.01], [2.19, 6.23, 8.01], [2.72, 7.77, 8.05], [0.54, 6.21, 8.05], [4.36, 5.43, 9.42], [2.18, 8.54, 9.42], [2.72, 5.44, 9.4], [0.53, 8.53, 9.4], [4.37, 7.76, 10.74], [2.18, 6.21, 10.74], [2.72, 7.76, 10.74], [0.53, 6.21, 10.74], [4.37, 5.43, 12.09], [2.18, 8.54, 12.09], [2.72, 5.43, 12.09], [0.53, 8.54, 12.09], [4.37, 7.76, 13.43], [2.18, 6.21, 13.43], [2.72, 7.76, 13.43], [0.53, 6.21, 13.43], [4.37, 5.43, 14.77], [2.18, 8.54, 14.77], [2.72, 5.43, 14.77], [0.53, 8.54, 14.77], [4.37, 7.76, 16.12], [2.18, 6.21, 16.12], [2.72, 7.76, 16.12], [0.53, 6.21, 16.12], [4.38, 5.43, 17.48], [2.18, 8.53, 17.45], [2.72, 5.43, 17.46], [0.53, 8.54, 17.46], [4.38, 7.76, 18.74], [2.18, 6.19, 18.79], [2.73, 7.75, 18.78], [0.54, 6.2, 18.82], [4.41, 5.46, 20.24], [2.18, 8.53, 20.13], [2.76, 5.43, 20.17], [0.55, 8.5, 20.12], [4.28, 7.71, 21.12], [2.18, 6.33, 21.32], [2.8, 7.75, 21.41], [0.65, 6.19, 21.53], [8.63, 0.61, 6.93], [6.44, 4.05, 6.93], [7.12, 0.76, 6.75], [4.94, 3.9, 6.75], [0.0, 3.09, 8.01], [6.55, 1.57, 8.01], [7.09, 3.11, 8.05], [4.9, 1.55, 8.05], [8.73, 0.77, 9.42], [6.54, 3.89, 9.42], [7.08, 0.78, 9.4], [4.9, 3.88, 9.4], [8.73, 3.1, 10.74], [6.55, 1.55, 10.74], [7.08, 3.1, 10.74], [4.9, 1.55, 10.74], [8.73, 0.78, 12.09], [6.55, 3.88, 12.09], [7.08, 0.78, 12.09], [4.9, 3.88, 12.09], [8.73, 3.1, 13.43], [6.55, 1.55, 13.43], [7.08, 3.1, 13.43], [4.9, 1.55, 13.43], [8.73, 0.78, 14.77], [6.55, 3.88, 14.77], [7.08, 0.78, 14.77], [4.9, 3.88, 14.77], [8.73, 3.1, 16.12], [6.55, 1.55, 16.12], [7.08, 3.1, 16.12], [4.9, 1.55, 16.12], [8.73, 0.78, 17.46], [6.55, 3.89, 17.49], [7.08, 0.78, 17.46], [4.9, 3.89, 17.47], [8.72, 3.12, 18.85], [6.53, 1.58, 18.78], [7.06, 3.13, 18.86], [4.89, 1.58, 18.78], [8.68, 0.74, 20.15], [6.58, 3.91, 20.28], [7.05, 0.79, 20.15], [4.88, 3.91, 20.24], [8.43, 2.53, 22.16], [6.32, 1.66, 21.25], [7.0, 3.0, 21.6], [4.82, 1.6, 21.42], [8.63, 5.27, 6.93], [6.44, 8.71, 6.93], [7.12, 5.41, 6.75], [4.94, 8.56, 6.75], [0.0, 7.75, 8.01], [6.55, 6.23, 8.01], [7.09, 7.77, 8.05], [4.9, 6.21, 8.05], [8.73, 5.43, 9.42], [6.54, 8.54, 9.42], [7.08, 5.44, 9.4], [4.9, 8.53, 9.4], [8.73, 7.76, 10.74], [6.55, 6.21, 10.74], [7.08, 7.76, 10.74], [4.9, 6.21, 10.74], [8.73, 5.43, 12.09], [6.55, 8.54, 12.09], [7.08, 5.43, 12.09], [4.9, 8.54, 12.09], [8.73, 7.76, 13.43], [6.55, 6.21, 13.43], [7.08, 7.76, 13.43], [4.9, 6.21, 13.43], [8.73, 5.43, 14.77], [6.55, 8.54, 14.77], [7.08, 5.43, 14.77], [4.9, 8.54, 14.77], [8.73, 7.76, 16.12], [6.55, 6.21, 16.12], [7.08, 7.76, 16.12], [4.9, 6.21, 16.12], [8.73, 5.42, 17.48], [6.56, 8.53, 17.47], [7.09, 5.44, 17.5], [4.91, 8.54, 17.44], [0.0, 7.73, 18.77], [6.57, 6.2, 18.88], [7.09, 7.76, 18.82], [4.91, 6.21, 18.83], [8.73, 5.36, 20.22], [6.58, 8.55, 20.19], [7.09, 5.46, 20.3], [4.93, 8.6, 20.08], [-0.0, 7.59, 21.29], [6.54, 6.37, 21.79], [7.23, 7.88, 21.53], [4.95, 6.4, 21.51], [3.34, 8.99, 34.3], [0.72, 0.6, 34.31], [2.47, 1.54, 32.32], [1.59, 8.06, 32.29], [3.34, 8.99, 30.24], [0.72, 0.6, 30.24], [2.47, 1.55, 28.16], [1.6, 8.07, 28.19], [3.34, 8.99, 26.13], [0.71, 0.59, 26.11], [2.44, 1.67, 23.83], [1.57, 8.1, 24.26], [5.09, 5.26, 34.3], [2.47, 6.19, 34.31], [4.21, 7.13, 32.32], [3.34, 4.33, 32.29], [5.09, 5.26, 30.24], [2.47, 6.19, 30.24], [4.21, 7.13, 28.17], [3.35, 4.33, 28.2], [5.07, 5.24, 26.14], [2.46, 6.18, 26.07], [4.23, 6.97, 23.8], [3.4, 4.33, 24.12], [8.58, 7.13, 34.3], [5.96, 8.05, 34.31], [7.71, 8.99, 32.32], [6.83, 6.19, 32.29], [8.58, 7.13, 30.24], [5.96, 8.06, 30.24], [7.7, 8.98, 28.18], [6.83, 6.19, 28.18], [8.57, 7.11, 26.13], [5.95, 8.02, 26.06], [7.64, 8.87, 23.78], [6.84, 6.12, 24.18], [1.6, 3.4, 34.3], [7.71, 4.33, 34.31], [0.72, 5.26, 32.32], [8.58, 2.47, 32.29], [1.59, 3.4, 30.24], [7.71, 4.33, 30.24], [0.73, 5.27, 28.2], [8.58, 2.46, 28.16], [1.65, 3.47, 26.13], [7.71, 4.36, 26.16], [0.69, 5.28, 23.76], [8.6, 2.49, 24.36], [6.84, 1.54, 34.3], [4.22, 2.47, 34.31], [5.96, 3.4, 32.32], [5.09, 0.61, 32.29], [6.83, 1.54, 30.24], [4.21, 2.47, 30.24], [5.96, 3.38, 28.18], [5.08, 0.6, 28.19], [6.8, 1.49, 26.12], [4.22, 2.47, 26.04], [6.08, 3.45, 23.8], [5.06, 0.52, 24.2]], "largest_force_eV_per_A": 0.062}, "run_times": ["structure search with the learned potential PET-MAD and D3 (252 atoms): 783 s on 16 vCPUs (Intel Xeon).", "r²SCAN+rVV10 potentials and edges of a bulk crystal in our DFT code (4 atoms): 3 s on 16 vCPUs (AMD EPYC).", "HSE06 band edges of a bulk crystal in our DFT code (4 atoms): 4 s on 16 vCPUs (AMD EPYC).", "r²SCAN+rVV10 relaxation of a slab in our DFT code, 5 runs (60 to 252 atoms): 67 to 996 s each on 16 vCPUs (Intel Xeon).", "r²SCAN+rVV10 single point of a slab in our DFT code, 5 runs (60 to 252 atoms): 35 to 470 s each on 16 vCPUs (AMD EPYC, Intel Xeon)."]}